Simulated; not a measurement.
{"reaction": "AlCl3 + Si2H6 → Al(SiH3)Cl2 + SiH3Cl", "what": "Silylation in the gas: Cl on Al changes places with SiH3 on the Si of Si2H6.", "about": "One reaction of two uncharged molecules in the gas. The first is a precursor for atomic layer or chemical vapour deposition, a fragment of one or the product of its earlier exchanges, and the other a co-reactant, etchant, by-product or radical that it may meet. Such reactions run where doses overlap, and are only analogues of those on a surface. The reaction was listed by rule, so the same pair may react faster in another way, and its molecules may never have been made. Each is taken as a monomer, though some, such as BH3 and many of Al's, dimerise. Formulas show which atoms are joined, and no multiple bonds.", "method": {"program": "PySCF 2.15.1, in Gaussian basis sets with density fitting. Elements beyond Kr have scalar-relativistic core potentials, and lighter ones no relativity.", "search": "The learned potential OrbMol-v2 searched each molecule's shapes, conformers and spins. It sought the path from random guesses with the bonds half made, and by drawing the free molecules together, and followed each saddle down on both sides. Isomers of one complex are taken to interconvert freely.", "structures": "The lowest few forms of each molecule and the lowest path's saddles were relaxed in ωB97X-D3(BJ), in def2-TZVP with def2-SVP on C and H. So were that path's intermediates, and the reactants' complex and the deepest one where the potential binds them by over 34 kJ/mol, in one whole spin. That functional also gave the harmonic vibrations (by finite differences), the dipoles, the Mayer bond orders and the Hirshfeld charges, whose free atoms are spherical, spin-restricted Hartree–Fock ones.", "energies": "Single points on those structures in def2-TZVPD, with no counterpoise correction. ωB97M-V is the main method, and each molecule has the spin that is lowest in it. Open shells are unrestricted, and so is a singlet saddle, pair's complex or molecule with a partly filled d shell, where ωB97X-D3(BJ) finds that lower. Those states were tested for stability only in that functional, from which the others start. The d⁰ molecules of Cr, Ru and Os were tested too, unless a doubt says otherwise, but are taken as open shells only where all four functionals prefer that by 8 kJ/mol or more, since exact exchange favours it. Other singlet molecules are restricted and untested. r²SCAN has no exact exchange, and usually puts barriers too low. Spin–orbit coupling is left out, but for the levels of free O, OH and halogen atoms, which are from separate first-order PBE0 runs in our DFT code.", "CCSD(T)": "On restricted Hartree–Fock orbitals with a frozen core, in def2-TZVPP, plus MP2's change on going to def2-QZVPP. It isn't extrapolated to a complete basis. Transition metals' outer s and p shells, and the d shells of Ga to Br and In to I, are correlated in these valence bases with no counterpoise correction, which overbinds their saddles and complexes (by up to 26 kJ/mol, or 39%, in a few tests in MP2).", "thermal_terms": "Ideal gases at 1 bar, of rigid rotors with unscaled harmonic vibrations, each in one conformer. The entropy of modes under about 100 cm⁻¹ is damped by Grimme's formula. All the methods share these terms.", "rates": "Transition-state theory from the free reactants over each saddle, with Eckart's tunnelling. That is in series with their meeting, as hard spheres 5 Å across, and with the products' parting, by detailed balance with such a meeting (or for a single product, with its falling apart at kT/h). They're forward rates, in the limit of high pressure, with any complex in a steady state. An error of 10 kJ/mol changes one eightfold at 300 °C. The shared entropies' error can be tenfold too, and isn't in the spread."}, "known_errors": ["Against measurements on small molecules, ωB97M-V missed three of our five marks. Its reaction enthalpies are off by 7 kJ/mol on average (8%) in 27 cases with no transition metal, which passed, and by 20 (24%) in 14 with one, which missed. Its 16 rates of abstraction are off threefold on average, which passed. Its 12 other rates are off twentyfold, and their changes between like cases by 106%, which missed. The worst are its only two of transition metals: Ti(NMe2)4 with NH3 is ten million times too slow, for no known reason, and Fe(CO)4 with H2, which changes spin, 20,000 times too fast. Its 20 activation energies are off by 7 kJ/mol (42%), which missed. In that order CCSD(T), which lacks that Ti case, is off by 6%, 16%, elevenfold, eightfold and 21%. Four more cases have no calculated rate. Nearly all the rates are of silanes and germanes, and none is of Mo, W, Ru, Rh or Ir, nor of an exchange between centres, a silylation, an addition to an oxo or a transfer of O.", "In 47 random cases with a rate, most of them small, a separate search from other random starts gave one over ten times higher in 1 (2%), by 300,000 times, and over ten times lower in 2.", "DFT refines only the potential's lowest saddle for a stage, unless that fails. "], "molecules": {"AlCl3": {"spin": "singlet", "reacting_bonds": ["Al–Cl 2.07 Å, order 1.27"], "charges_e": ["Al +0.54"], "dipole_D": 0.0, "symmetry_number": 6}, "Si2H6": {"spin": "singlet", "reacting_bonds": ["Si–Si 2.33 Å, order 0.95"], "charges_e": ["Si +0.20"], "dipole_D": 0.0, "symmetry_number": 6}, "Al(SiH3)Cl2": {"spin": "singlet", "reacting_bonds": ["Al–Si 2.42 Å, order 0.97"], "charges_e": ["Al +0.45"], "dipole_D": 1.48, "symmetry_number": 2}, "SiH3Cl": {"spin": "singlet", "reacting_bonds": ["Si–Cl 2.05 Å, order 1.13"], "charges_e": ["Si +0.34"], "dipole_D": 1.34, "symmetry_number": 3}}, "reaction_enthalpy_at_298_K_kJ_mol": {"ωB97M-V": 51.9, "PW6B95-D3(BJ)": 50.2, "PBE0-D3(BJ)": 50.2, "r²SCAN-D4": 56.2, "CCSD(T)": 54.1, "range": "6.0 kJ/mol, 11% of their mean size", "signs": "agree"}, "of_which_zero_point_kJ_mol": 0.8, "reaction_entropy_at_298_K_J_mol_K": 22.8, "ωB97M-V_reaction_free_energy_at_1_bar_kJ_mol": {"100 °C": 43.9, "200 °C": 42.4, "300 °C": 41.0, "400 °C": 39.7}, "paths": [{"whole_spin": "singlet", "tries": 240, "path": "The lowest that one search found. A lower one may exist.", "another_search": "Those tries were in two searches, and the other's path is 1.0 powers of ten slower at 300 °C in ωB97M-V.", "stages": [{"saddle_between": "the reactants' complex and the products' complex, by descents in DFT", "imaginary_mode_cm-1": "313i", "enthalpy_over_the_free_reactants_at_298_K_kJ_mol": {"ωB97M-V": 112.7, "PW6B95-D3(BJ)": 103.1, "PBE0-D3(BJ)": 102.3, "r²SCAN-D4": 111.8, "CCSD(T)": 124.0, "range": "21.7 kJ/mol, 20% of their mean size", "signs": "agree"}, "of_which_zero_point_kJ_mol": 6.4, "entropy_at_298_K_J_mol_K": -156.5, "parting": ["Al–Cl 2.27 Å, order 0.69", "Si–Si 2.98 Å, order 0.21"], "forming": ["Al–Si 2.43 Å, order 0.78", "Si–Cl 2.43 Å, order 0.58"], "charge_on_the_first_reactants_atoms_e": -0.22, "structure_Å": "Al 0.00 0.00 0.00; Cl -1.29 1.59 0.99; Cl 0.31 -1.53 1.42; Cl -0.90 -0.52 -1.83; Si 0.46 2.59 2.35; H -0.72 3.05 3.11; H 1.45 3.68 2.55; H 1.03 1.29 2.75; Si 1.82 1.61 -0.12; H 3.11 1.50 0.61; H 1.10 2.73 0.75; H 2.04 2.46 -1.32"}], "lowest_complexes_found": [{"what": "the reactants' complex", "enthalpy_over_the_free_reactants_at_298_K_kJ_mol": {"ωB97M-V": -31.3, "PW6B95-D3(BJ)": -37.1, "PBE0-D3(BJ)": -35.8, "r²SCAN-D4": -31.0, "range": "6.1 kJ/mol, 18% of their mean size", "signs": "agree"}, "entropy_at_298_K_J_mol_K": -140.3, "parting": ["Al–Cl 2.09 Å, order 1.18", "Si–Si 2.33 Å, order 0.92"], "forming": ["Al–Si 3.02 Å, order 0.17", "Si–Cl 3.51 Å, order 0.03"], "other_bonds_between_the_two": ["Al–H 1.85 Å, order 0.27"], "charge_on_the_first_reactants_atoms_e": -0.14}]}], "rates": {"°C": [100, 200, 300, 400], "log10_rate_constant_cm3_per_molecule_and_s": {"ωB97M-V": [-30.4, -27.0, -24.7, -23.1], "PW6B95-D3(BJ)": [-29.1, -25.9, -23.8, -22.4], "PBE0-D3(BJ)": [-29.0, -25.8, -23.8, -22.3], "r²SCAN-D4": [-30.3, -26.9, -24.6, -23.0], "CCSD(T)": [-32.0, -28.2, -25.7, -24.0], "range": [3.0, 2.4, 1.9, 1.7]}, "ωB97M-V_log10_chance_per_collision": [-20.9, -17.6, -15.3, -13.8], "ωB97M-V_limited_at_300_°C_by": "a saddle", "ωB97M-V_tunnelling_factor_at_the_highest_saddle": [1.1, 1.0, 1.0, 1.0]}, "doubts": ["Some of these results are doubtful; see the notes after them."], "notes_on_the_results": {"doubts": ["On the potential the singlet saddle's descent towards the reactants stops in a strained form, about 62 kJ/mol over them. The way between the two wasn't sought, so the barrier may be higher."]}, "run_times": ["search over shapes, conformers and spins, with the learned potential OrbMol-v2, 4 runs (4 to 8 atoms): 12 to 19 s each on 4 vCPUs (AMD EPYC, Intel Xeon).", "ωB97X-D3(BJ) relaxations and vibrations, and single points in four functionals, in PySCF, 3 runs (4 to 8 atoms): 37 to 68 s each on 4 vCPUs (AMD EPYC).", "ωB97X-D3(BJ) relaxations and vibrations, and single points in four functionals, in PySCF (7 atoms): 92 s on 8 vCPUs (AMD EPYC).", "search for a reaction's path, with the learned potential OrbMol-v2, 2 runs (12 atoms): 309 to 596 s each on 16 vCPUs (AMD EPYC).", "ωB97X-D3(BJ) saddle search and vibrations, and single points in four functionals, in PySCF, 2 runs (12 atoms): 1,458 to 1,662 s each on 8 vCPUs (AMD EPYC).", "ωB97X-D3(BJ) relaxation of a complex, its vibrations, and single points in four functionals, in PySCF, 2 runs (12 atoms): 608 to 704 s each on 8 vCPUs (AMD EPYC).", "CCSD(T) in a triple-zeta basis, and MP2 in that and a quadruple-zeta one, in PySCF, 2 runs (12 atoms): 968 to 1,018 s each on 16 vCPUs (AMD EPYC).", "CCSD(T) in a triple-zeta basis, and MP2 in that and a quadruple-zeta one, in PySCF, 3 runs (4 to 8 atoms): 24 to 81 s each on 4 vCPUs (AMD EPYC).", "CCSD(T) in a triple-zeta basis, and MP2 in that and a quadruple-zeta one, in PySCF (7 atoms): 113 s on 8 vCPUs (Intel Xeon)."]}